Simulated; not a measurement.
{"series": "Rh clusters on a free monolayer of MoS₂, with one top S in 16 missing", "what_changes": "the number of atoms", "about": "These values are gathered from the members' own records, and the series may have further members that aren't given here. A pair of members is compared in the methods that have both. The methods disagree on it if two put it in opposite orders, each by more than any stated margin, and it's otherwise too close to tell if one is within that margin. Signs are counted likewise. A percentage is null where the mean size is within the margin. Agreement between methods doesn't show that they're right.", "quantities": [{"quantity": "binding of the last atom, against a lone adatom, in eV", "methods_and_checks": ["Slab DFT in our DFT code, on the lowest flat and heaped clusters that a search with learned potentials and DFT found. Each semilocal method relaxed those, and any hybrid's or VASP's values are single points. A positive binding is a gain. One that breaks or much stretches a bond of the slab counts as reacted, and is used only where no other was found, or where most clusters react. A cluster is heaped if an atom sits on top of others, or stands over 1.2 Å above one and clearly further from the slab, so an upright one counts. Any other is called flat, and can be tilted, puckered or even three-dimensional. Either may be a saddle. This method missed our own marks against measurements. In r²SCAN+rVV10, dimers' binding on metals had a median error of 47% (0.09 eV; always guessing the measured median gives 34%), too strong in 6 of 14, with the right sign in 10 of 11 changes over 0.1 eV. Lone atoms' binding, nearly all on metals, had a median error of 26% (0.53 eV; always guessing the measured median gives 15%), too strong in 21 of 26, with the right sign in 48 of 62 changes over 0.1 eV. Whether the flat cluster of six is the lower gave the observed wetting in 50 of 59 pairs, and wrongly said 'wets' in 9 and 'does not wet' in 0, while guessing that metals alone are wetted gets 50. No nitride, silica or passivated face was among these. The search can miss a form's lowest cluster, and the slab, its mesh or a sheet's cell can be too small. A search of twice the effort from another seed, on 25 random pairs whose surface mostly stays intact, ended over 0.1 eV lower for 8 of 129 structures and as much higher for 1 (by at most 1.2 eV, or 11% of that one's binding against free atoms). It found 6 forms that the first hadn't, and missed 3. With a denser mesh (and a metal one layer thicker) or a wider sheet, the binding per atom of 12 clusters of four against free atoms moved by at most 0.09 eV (2%). Heaped less flat moved by at most 0.11 eV (10% of its mean size), but for one case whose new search missed the lowest heap, by 2.0 eV."], "members": [{"member": "2 atoms", "note": "The lone adatom sits in the cell's one vacancy, so a binding against lone adatoms or smaller clusters sets one cluster on one vacancy against parts that each have their own. It's far weaker than the binding of an atom that arrives over the perfect sheet, and a negative value doesn't mean that the atoms repel. Its own record lists doubts.", "r²SCAN+rVV10": -1.22, "PBEsol": -0.77, "rev-vdW-DF2": -0.99, "HSE06+D3(BJ)": -1.68}, {"member": "3 atoms", "note": "The lone adatom sits in the cell's one vacancy, so a binding against lone adatoms or smaller clusters sets one cluster on one vacancy against parts that each have their own. It's far weaker than the binding of an atom that arrives over the perfect sheet, and a negative value doesn't mean that the atoms repel. Its own record lists doubts.", "r²SCAN+rVV10": -0.15, "PBEsol": 0.13, "rev-vdW-DF2": -0.09}, {"member": "4 atoms", "note": "The lone adatom sits in the cell's one vacancy, so a binding against lone adatoms or smaller clusters sets one cluster on one vacancy against parts that each have their own. It's far weaker than the binding of an atom that arrives over the perfect sheet, and a negative value doesn't mean that the atoms repel. A reacted structure lies 0.9 eV lower in r²SCAN+rVV10. Its own record lists doubts.", "r²SCAN+rVV10": -1.02, "PBEsol": -0.69, "rev-vdW-DF2": -0.9}, {"member": "5 atoms", "note": "The lone adatom sits in the cell's one vacancy, so a binding against lone adatoms or smaller clusters sets one cluster on one vacancy against parts that each have their own. It's far weaker than the binding of an atom that arrives over the perfect sheet, and a negative value doesn't mean that the atoms repel. Its own record lists doubts.", "r²SCAN+rVV10": -0.9, "PBEsol": -0.74, "rev-vdW-DF2": -0.82}, {"member": "6 atoms", "note": "The lone adatom sits in the cell's one vacancy, so a binding against lone adatoms or smaller clusters sets one cluster on one vacancy against parts that each have their own. It's far weaker than the binding of an atom that arrives over the perfect sheet, and a negative value doesn't mean that the atoms repel. A reacted structure lies 0.6 eV lower in r²SCAN+rVV10. Its own record lists doubts.", "r²SCAN+rVV10": -0.31, "PBEsol": -0.59, "rev-vdW-DF2": -0.38}], "agreement": {"margin": 0.05, "all methods": {"on_each_member's_sign": {"agree": 4, "disagree": 1}, "on_each_pair's_order": {"agree": 8, "disagree": 0, "too_close_to_tell": 2}}, "PBEsol against r²SCAN+rVV10": {"on_each_member's_sign": {"agree": 4, "disagree": 1}, "on_each_pair's_order": {"agree": 8, "disagree": 0, "too_close_to_tell": 2}, "mean_difference": 0.188, "mean_absolute_difference_as_percent_of_the_mean_size": 41.7, "mean_absolute_difference_in_changes_between_members_as_percent_of_their_mean_size": 57.2}, "rev-vdW-DF2 against r²SCAN+rVV10": {"on_each_member's_sign": {"agree": 5, "disagree": 0}, "on_each_pair's_order": {"agree": 10, "disagree": 0}, "mean_difference": 0.084, "mean_absolute_difference_as_percent_of_the_mean_size": 15.6, "mean_absolute_difference_in_changes_between_members_as_percent_of_their_mean_size": 23.2}}}, {"quantity": "energy per atom over the bulk metal, in eV", "methods_and_checks": ["Slab DFT in our DFT code, on the lowest flat and heaped clusters that a search with learned potentials and DFT found. Each semilocal method relaxed those, and any hybrid's or VASP's values are single points. A positive binding is a gain. One that breaks or much stretches a bond of the slab counts as reacted, and is used only where no other was found, or where most clusters react. A cluster is heaped if an atom sits on top of others, or stands over 1.2 Å above one and clearly further from the slab, so an upright one counts. Any other is called flat, and can be tilted, puckered or even three-dimensional. Either may be a saddle. This method missed our own marks against measurements. In r²SCAN+rVV10, dimers' binding on metals had a median error of 47% (0.09 eV; always guessing the measured median gives 34%), too strong in 6 of 14, with the right sign in 10 of 11 changes over 0.1 eV. Lone atoms' binding, nearly all on metals, had a median error of 26% (0.53 eV; always guessing the measured median gives 15%), too strong in 21 of 26, with the right sign in 48 of 62 changes over 0.1 eV. Whether the flat cluster of six is the lower gave the observed wetting in 50 of 59 pairs, and wrongly said 'wets' in 9 and 'does not wet' in 0, while guessing that metals alone are wetted gets 50. No nitride, silica or passivated face was among these. The search can miss a form's lowest cluster, and the slab, its mesh or a sheet's cell can be too small. A search of twice the effort from another seed, on 25 random pairs whose surface mostly stays intact, ended over 0.1 eV lower for 8 of 129 structures and as much higher for 1 (by at most 1.2 eV, or 11% of that one's binding against free atoms). It found 6 forms that the first hadn't, and missed 3. With a denser mesh (and a metal one layer thicker) or a wider sheet, the binding per atom of 12 clusters of four against free atoms moved by at most 0.09 eV (2%). Heaped less flat moved by at most 0.11 eV (10% of its mean size), but for one case whose new search missed the lowest heap, by 2.0 eV."], "members": [{"member": "2 atoms", "note": "Its own record lists doubts.", "r²SCAN+rVV10": 1.67, "PBEsol": 1.61, "rev-vdW-DF2": 1.62}, {"member": "3 atoms", "note": "Its own record lists doubts.", "r²SCAN+rVV10": 1.51, "PBEsol": 1.44, "rev-vdW-DF2": 1.49}, {"member": "4 atoms", "note": "A reacted structure lies 0.9 eV lower in r²SCAN+rVV10. Its own record lists doubts.", "r²SCAN+rVV10": 1.66, "PBEsol": 1.56, "rev-vdW-DF2": 1.62}, {"member": "5 atoms", "note": "Its own record lists doubts.", "r²SCAN+rVV10": 1.72, "PBEsol": 1.65, "rev-vdW-DF2": 1.68}, {"member": "6 atoms", "note": "A reacted structure lies 0.6 eV lower in r²SCAN+rVV10. Its own record lists doubts.", "r²SCAN+rVV10": 1.66, "PBEsol": 1.68, "rev-vdW-DF2": 1.65}], "agreement": {"margin": 0.04, "all methods": {"on_each_member's_sign": {"agree": 5, "disagree": 0}, "on_each_pair's_order": {"agree": 5, "disagree": 0, "too_close_to_tell": 5}}, "PBEsol against r²SCAN+rVV10": {"on_each_member's_sign": {"agree": 5, "disagree": 0}, "on_each_pair's_order": {"agree": 5, "disagree": 0, "too_close_to_tell": 5}, "mean_difference": -0.056, "mean_absolute_difference_as_percent_of_the_mean_size": 3.9, "mean_absolute_difference_in_changes_between_members_as_percent_of_their_mean_size": 58.1}, "rev-vdW-DF2 against r²SCAN+rVV10": {"on_each_member's_sign": {"agree": 5, "disagree": 0}, "on_each_pair's_order": {"agree": 6, "disagree": 0, "too_close_to_tell": 4}, "mean_difference": -0.032, "mean_absolute_difference_as_percent_of_the_mean_size": 1.9, "mean_absolute_difference_in_changes_between_members_as_percent_of_their_mean_size": 23.3}}}, {"quantity": "heaped less flat, for the whole cluster (positive if flat is lower), in eV", "methods_and_checks": ["Slab DFT in our DFT code, on the lowest flat and heaped clusters that a search with learned potentials and DFT found. Each semilocal method relaxed those, and any hybrid's or VASP's values are single points. A positive binding is a gain. One that breaks or much stretches a bond of the slab counts as reacted, and is used only where no other was found, or where most clusters react. A cluster is heaped if an atom sits on top of others, or stands over 1.2 Å above one and clearly further from the slab, so an upright one counts. Any other is called flat, and can be tilted, puckered or even three-dimensional. Either may be a saddle. This method missed our own marks against measurements. In r²SCAN+rVV10, dimers' binding on metals had a median error of 47% (0.09 eV; always guessing the measured median gives 34%), too strong in 6 of 14, with the right sign in 10 of 11 changes over 0.1 eV. Lone atoms' binding, nearly all on metals, had a median error of 26% (0.53 eV; always guessing the measured median gives 15%), too strong in 21 of 26, with the right sign in 48 of 62 changes over 0.1 eV. Whether the flat cluster of six is the lower gave the observed wetting in 50 of 59 pairs, and wrongly said 'wets' in 9 and 'does not wet' in 0, while guessing that metals alone are wetted gets 50. No nitride, silica or passivated face was among these. The search can miss a form's lowest cluster, and the slab, its mesh or a sheet's cell can be too small. A search of twice the effort from another seed, on 25 random pairs whose surface mostly stays intact, ended over 0.1 eV lower for 8 of 129 structures and as much higher for 1 (by at most 1.2 eV, or 11% of that one's binding against free atoms). It found 6 forms that the first hadn't, and missed 3. With a denser mesh (and a metal one layer thicker) or a wider sheet, the binding per atom of 12 clusters of four against free atoms moved by at most 0.09 eV (2%). Heaped less flat moved by at most 0.11 eV (10% of its mean size), but for one case whose new search missed the lowest heap, by 2.0 eV."], "members": [{"member": "3 atoms", "note": "Its own record lists doubts.", "r²SCAN+rVV10": 1.86, "PBEsol": 2.25, "rev-vdW-DF2": 1.86}, {"member": "4 atoms", "note": "A reacted structure lies 0.9 eV lower in r²SCAN+rVV10. Its own record lists doubts.", "r²SCAN+rVV10": 0.15, "PBEsol": 0.36, "rev-vdW-DF2": -0.02, "HSE06+D3(BJ)": 0.41}, {"member": "5 atoms", "note": "Its own record lists doubts.", "r²SCAN+rVV10": -0.14, "PBEsol": 0.16, "rev-vdW-DF2": -0.14}, {"member": "6 atoms", "note": "A reacted structure lies 0.6 eV lower in r²SCAN+rVV10. Its own record lists doubts.", "r²SCAN+rVV10": -0.78, "PBEsol": 0.04, "rev-vdW-DF2": -0.58, "HSE06+D3(BJ)": -0.5}], "agreement": {"margin": 0.05, "all methods": {"on_each_member's_sign": {"agree": 1, "disagree": 1, "too_close_to_tell": 2}, "on_each_pair's_order": {"agree": 6, "disagree": 0}}, "PBEsol against r²SCAN+rVV10": {"on_each_member's_sign": {"agree": 2, "disagree": 1, "too_close_to_tell": 1}, "on_each_pair's_order": {"agree": 6, "disagree": 0}, "mean_difference": 0.43, "mean_absolute_difference_as_percent_of_the_mean_size": 58.7, "mean_absolute_difference_in_changes_between_members_as_percent_of_their_mean_size": 23.4}, "rev-vdW-DF2 against r²SCAN+rVV10": {"on_each_member's_sign": {"agree": 3, "disagree": 0, "too_close_to_tell": 1}, "on_each_pair's_order": {"agree": 6, "disagree": 0}, "mean_difference": 0.0075, "mean_absolute_difference_as_percent_of_the_mean_size": 12.6, "mean_absolute_difference_in_changes_between_members_as_percent_of_their_mean_size": 13.5}, "HSE06+D3(BJ) against r²SCAN+rVV10": {"on_each_member's_sign": {"agree": 2, "disagree": 0}, "on_each_pair's_order": {"agree": 1, "disagree": 0}, "mean_difference": 0.27, "mean_absolute_difference_as_percent_of_the_mean_size": 58.1, "mean_absolute_difference_in_changes_between_members_as_percent_of_their_mean_size": 2.2}}}]}